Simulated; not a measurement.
{"formula": "Fr2KRhF6", "space_group": "Fm-3m", "property": "relaxed structure and formation energy", "method": {"name": "r²SCAN", "program": "dft", "known_error": "On oxides and halides in our tests, it missed measured formation enthalpies by 0.07 eV per atom and volumes by 1% on average."}, "notes": ["A learned potential took the relaxation's first steps, and DFT finished it. No distortion of lower symmetry was looked for, except any that an order of spins or orbitals brings, so the crystal may be unstable against one.", "The values with spin–orbit coupling rest on a further run, with no atom moved. All the others leave it out.", "The hull is built from a list of measured and predicted phases of these elements, in the same method. Most of those were relaxed by a learned potential and then loosely by DFT, which in a few left the potential's cell as it was.", "The formation energy is relative to bcc Fr (a calculated form, as the solid has never been made), bcc K, fcc Rh and F₂ molecules.", "Our list of phases has no other structure of this formula, so none was compared.", "Nearly all the compounds of Fr from which the hull is built are copies of like elements' compounds, so a missing competing phase is likelier than usual.", "Francium has no stable isotope, so this crystal is radioactive.", "In our tests on compounds of Rh, Ir, Pd, Pt or Au with oxygen or a halogen, the gap in r²SCAN was typically 30 to 50% narrower than HSE06's, which may itself be too wide.", "With spin–orbit coupling a gap in r²SCAN is usually too narrow, so it needn't be nearer the real one than the gap without."], "values": {"formation_energy_eV_per_atom": -2.627, "energy_above_hull_meV_per_atom": 0, "band_gap_eV": 2.73, "gap_is_direct": true, "least_direct_gap_eV": 2.73, "density_g_per_cm3": 6.08, "volume_Å3_per_atom": 19.19, "magnetic_order": "none", "formation_energy_with_spin_orbit_eV_per_atom": -2.629, "band_gap_with_spin_orbit_eV": 2.62, "least_direct_gap_with_spin_orbit_eV": 2.62, "dimensions_of_bonding": 3, "is_polar": false, "nearest_neighbours_Å": {"Rh–F": 1.99, "K–F": 2.58, "Fr–F": 3.25}, "neighbours": {"Fr": "12 F at 3.25 Å [FrF₁₂ cuboctahedron]", "K": "6 F at 2.58 Å [KF₆ octahedron]", "Rh": "6 F at 1.99 Å [RhF₆ octahedron]", "F": "1 Rh at 1.99 Å, 1 K at 2.58 Å and 4 Fr at 3.25 Å"}, "shortest_distances_of_other_pairs_Å": {"Fr–K": 3.96, "Fr–Rh": 3.96}, "lowest_mixture_of_other_formulas": [{"formula": "Fr3RhF6", "space_group": "C2/m", "share_of_atoms": 0.667, "formation_energy_eV_per_atom": -2.554, "structure_is_by_analogy": true}, {"formula": "K3RhF6", "space_group": "P2_1/c", "share_of_atoms": 0.333, "formation_energy_eV_per_atom": -2.639, "structure_is_by_analogy": true}], "energy_above_that_mixture_meV_per_atom": -45}, "structure": {"cell": {"a": 9.156}, "sites": [["Fr", "8c", 0.25, 0.25, 0.25], ["K", "4a", 0, 0, 0], ["Rh", "4b", 0.5, 0.5, 0.5], ["F", "24e", 0.2822, 0, 0]], "relaxed_in": "r²SCAN", "before_relaxation": {"source": "a guess, made by putting other elements into another crystal's structure, with its cell estimated from like compounds, by learned potentials and a fit to DFT's volumes", "space_group": "Fm-3m", "cell": {"a": 9.179}, "sites": [["Fr", "8c", 0.25, 0.25, 0.25], ["K", "4a", 0, 0, 0], ["Rh", "4b", 0.5, 0.5, 0.5], ["F", "24e", 0.2801, 0, 0]]}}, "notes_on_the_results": {"notes": ["The relaxed crystal is itself among the listed phases, one built by analogy with a form of Cs₂KRhF₆.", "No moments survive from a start with parallel spins.", "The band gap is direct, at X."]}, "run_times": {"relaxation_and_ground_state": ["The learned potential PET-MAD, first guess at the structure, which DFT may not use (10 atoms): 17 s on 4 vCPUs (AMD EPYC).", "r²SCAN single point, 3 runs (10 atoms): from 2 s (3×3×3 k-mesh) to 12 s (4×4×4 k-mesh, spin-polarised) on 4 vCPUs, summing to 25 s.", "r²SCAN relaxation (10 atoms, 4×4×4 k-mesh, 4 steps): 23 s on 4 vCPUs (Intel Xeon).", "r²SCAN single point with band energies, 2 runs (10 atoms, 4×4×4 k-mesh): 11 s (bands at 17 k-points) and 14 s (bands at 32 k-points) on 4 vCPUs (Intel Xeon).", "r²SCAN+SOC single point with band energies (10 atoms, 3×3×3 k-mesh, bands at 7 k-points): 15 s on 4 vCPUs (AMD EPYC).", "r²SCAN+SOC single point with band energies (10 atoms, 3×3×3 k-mesh, with a search for the band edges over many further k-points): 24 s on 16 vCPUs (AMD EPYC).", "Together these used 13 vCPU-minutes."]}}